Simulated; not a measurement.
{"material": "P6/mmm SrPd₅(10-10) on I-42m Cu₂ZnGeSe₄(001)", "family": "metals on semiconductors and insulators", "design": {"substrate": "Cu2ZnGeSe4", "film": "SrPd5", "fit": 1}, "method": "One abrupt interface between two stoichiometric slabs in vacuum, at 0 K, with the film strained to the substrate. Indices are on the axes of each space group's standard setting. Each crystal was relaxed beforehand in r²SCAN+rVV10 in VASP. The learned potential PET-MAD ranked its faces and endings, and with D3 chose the arrangement, and but for magnetic metals and some other magnets set the film's thinning and inner displacements and each slab's far face, which DFT holds as they are. r²SCAN+rVV10 in our DFT code (PAW, 480 eV, dipole correction) relaxed up to 6 Å on each side of the interface, and the same atoms of each slab alone, for up to three pairs of endings. The values are those of the pair with the highest work of separation less the cost of its two cuts, which is the potential's less what the bare slabs gain in DFT. Band edges are those of the unstrained bulk crystals in HSE06, plus any spin–orbit shift from r²SCAN in VASP, lined up by the atoms' potentials in each slab's middle, and followed to the interface along any field there.", "check_against_measurements": {"summary": "The barriers were compared with published measurements on 249 pairs, whatever face was measured and with a pair's two barriers related by its measured gap, and were 0.45 eV off for electrons and 0.53 for holes (root mean square), with the largest misses on wide gaps. Their differences between two substrates under one metal beat predicting none, though for electrons only narrowly without the gaps of over 5 eV, but those between two metals on one substrate didn't: they were 0.44 eV off against 0.38, though 70% of those measured at 0.2 eV or more had the right sign. The works were compared with those of 62 pairs, mostly from liquid drops on ceramics or glass and then raised by 28% (the median by which the solid metals' calculated surface energies exceed their liquids' measured surface tensions), and were 0.76 J/m² too high on average, most of all on nitrides, SiC and diamond, and their differences were worse than predicting none (1.04 against 0.54 J/m²). The dipole is unchecked. Where two metals' barriers were calculated to differ by 0.65 eV or more, the measured difference was typically a third of that, so a ranking of metals is the calculation's, and may not hold in real contacts. The 25 electron barriers that were calculated at 0.6 eV or less, with 1.5 eV or more for holes, were 0.5 eV too low on average. About a fifth of the library was added after this comparison: most of its magnets, ordered alloys and semimetals, every crystal of over 24 atoms, and those with Pr, Nd or a noble gas. Eleven electron barriers with those metals, seven of them Cr's, were then 0.77 eV off, or 0.43 without Cr on BN, which was 2.2 eV too low. Three more were stopped unfinished.", "properties": {"electron barrier": {"bar": "missed, with an error in a change of substrate of 0.63 eV, against a bar of 0.40 and 1.31 for predicting no change", "least_change_taken_as_resolved": "0.65 eV"}, "hole barrier": {"bar": "missed, with an error in a change of substrate of 0.80 eV, against a bar of 0.40 and 1.71 for predicting no change", "least_change_taken_as_resolved": "0.8 eV"}}, "failed": {"a barrier's change between two metals on one substrate": "an error of 0.44 eV, against a bar of 0.40 and 0.38 for predicting no change", "work of separation": "an error in a change of 1.04 J/m², against a bar of 0.45 and 0.54 for predicting no change"}}, "warnings": ["Nothing tests how far the two crystals would react in time, or whether this interface could be grown. Other faces, endings or oxygen contents can give very different values."], "caution": "Some of these results are doubtful; see the notes after them.", "substrate": {"formula": "Cu2ZnGeSe4", "space_group": "I-42m", "lattice_lengths_A": [5.562, 5.562, 11.136], "face": "(001)", "cells_in_the_ending": 1, "outer_planes_before_relaxing": "Cu, Se₂ at 1.3 Å, ZnGe at 2.8 Å (the cut goes through a plane of Cu₂, and leaves it partly filled, with Cu)", "on_the_relaxed_bare_face": "each element's outermost atom lies at a depth of 0.0 Å for Cu, 0.2 Å for Se, 1.6 Å for Zn and 1.7 Å for Ge", "hse06_gap_eV": 0.8, "r2scan_rvv10_gap_without_spin_orbit_coupling_eV": 0.11, "spin_orbit_coupling_included": true, "bare_ionisation_energy_eV": 5.18, "bare_electron_affinity_eV": 4.38}, "film": {"formula": "SrPd5", "space_group": "P6/mmm", "lattice_lengths_A": [5.387, 5.387, 4.39], "face": "(10-10)", "cells_in_the_ending": 1, "outer_planes_before_relaxing": "Pd, Pd₂ at 0.8 Å, Pd at 1.6 Å", "on_the_relaxed_bare_face": "each element's outermost atom lies at a depth of 0.0 Å for Pd and 3.1 Å for Sr", "note": "The lattice lengths are the unstrained crystal's, and the bare levels the strained film's.", "bare_work_function_eV": 5.24}, "fit": "4 cells of SrPd₅(10-10) on 3 of Cu₂ZnGeSe₄(001), with [1-210] along [100], in 92.8 Å² and 168 atoms; the film is strained by +3.2% and −5.0% in the plane and +1.8% along its normal", "values": {"electron_barrier_eV": 0.11, "hole_barrier_eV": 0.68, "work_of_separation_J_per_m2": 1.58, "shortest_distance_across_A": 2.47, "interface_dipole_eV": 0.74}, "standard_errors": {"electron_barrier_eV": 0.2, "hole_barrier_eV": 0.2, "interface_dipole_eV": 0.2}, "definitions": {"electron_barrier_eV": "The substrate's conduction edge less the Fermi level.", "hole_barrier_eV": "The Fermi level less the substrate's valence edge.", "work_of_separation_J_per_m2": "The energy to part the interface into two relaxed slabs, with the film still strained.", "shortest_distance_across_A": "The shortest distance between an atom of the substrate and one of the film.", "interface_dipole_eV": "How far joining raises the film's levels against the substrate's, from where a common vacuum level puts them.", "standard_errors": "Rough allowances for tied endings, a field in a slab, charge in r²SCAN's bands or a semimetal's gap on the k-mesh. They aren't statistical, and leave out the method's own error."}, "search": ["the learned potential PET-MAD, with D3's dispersion, relaxed 32 placings of 2 pairs of endings, and has a work of separation of 1.66 J/m² for this one", "Cu₂ZnGeSe₄ ends, before relaxing and in one cell of its face, in Cu, Se₂ at 1.3 Å, ZnGe at 2.8 Å (the cut goes through a plane of Cu₂, and leaves it partly filled, with Cu)", "SrPd₅ ends, before relaxing and in one cell of its face, in Pd, Pd₂ at 0.8 Å, Pd at 1.6 Å"], "other_endings": ["in the same DFT with SrPd₅ ending in SrPd, Pd at 1.6 Å, Pd₂ at 2.3 Å, which ranks 0.05 J/m² behind: electron barrier 0.28 eV, hole barrier 0.51 eV, dipole −1.47 eV and work of separation 1.54 J/m², with a bare work function of 3.19 eV for SrPd₅ and Pd–Se nearest across (its joined cell's furthest atom, of Cu, moved 2.05 Å; less sure, for charge in r²SCAN's own bands and a rearranged joined cell)"], "bonding": "shortest distance across 2.47 Å (Pd–Se, the film's atom first); contacts within 1.17 times their covalent radii and 0.7 Å of both atoms' shortest: Pd–Se 10.8 per nm² at 2.47–2.98 Å, Pd–Cu 16.2 per nm² at 2.50–3.00 Å", "structure": {"cell_A": [[5.562, 0.0, 0.0], [0.0, 16.684, 0.0], [0.0, 0.0, 48.0]], "symbols": "Cu Se Se Zn Ge Se Se Cu Cu Se Se Zn Ge Se Se Cu Cu Se Se Zn Ge Se Se Cu Cu Se Se Zn Ge Se Se Cu Cu Se Se Zn Ge Se Se Cu Cu Se Se Zn Ge Se Se Cu Cu Se Se Zn Ge Se Se Cu Cu Se Se Zn Ge Se Se Cu Cu Se Se Zn Ge Se Se Cu Cu Se Se Zn Ge Se Se Cu Cu Se Se Zn Ge Se Se Cu Cu Se Se Zn Ge Se Se Cu Sr Pd Pd Pd Pd Pd Sr Pd Pd Pd Pd Pd Sr Pd Pd Pd Pd Pd Sr Pd Pd Pd Pd Pd Sr Pd Pd Pd Pd Pd Sr Pd Pd Pd Pd Pd Sr Pd Pd Pd Pd Pd Sr Pd Pd Pd Pd Pd Sr Pd Pd Pd Pd Pd Sr Pd Pd Pd Pd Pd Sr Pd Pd Pd Pd Pd Sr Pd Pd Pd Pd Pd", "substrate_atoms": 96, "positions_from_the_learned_potential_A": [[2.78, 5.58, 6.81], [1.17, 4.06, 7.0], [4.4, 1.51, 7.0], [2.78, 2.78, 8.41], [5.56, 5.56, 8.47], [4.18, 4.2, 9.91], [1.37, 1.36, 9.91], [5.56, 2.78, 11.25], [2.78, 5.56, 11.25], [4.14, 1.42, 12.6], [1.42, 4.14, 12.6], [5.56, 5.56, 14.03], [2.78, 2.78, 14.03], [1.42, 1.42, 15.47], [4.14, 4.14, 15.47], [2.78, 5.56, 16.82], [5.56, 2.78, 16.82], [1.36, 4.2, 18.16], [4.2, 1.36, 18.16], [2.78, 2.78, 19.6], [5.56, 5.56, 19.6], [4.2, 4.2, 21.04], [1.36, 1.36, 21.04], [0.01, 2.79, 22.39], [2.78, 5.56, 22.4], [4.17, 1.42, 23.74], [1.42, 4.14, 23.76], [5.56, 0.0, 25.2], [2.83, 2.79, 25.19], [1.48, 1.37, 26.65], [4.08, 4.29, 26.63], [0.22, 3.09, 27.61], [2.78, 11.14, 6.81], [1.17, 9.62, 7.0], [4.4, 7.07, 7.0], [2.78, 8.34, 8.41], [5.56, 11.12, 8.47], [4.18, 9.76, 9.91], [1.37, 6.92, 9.91], [5.56, 8.34, 11.25], [2.78, 11.12, 11.25], [4.14, 6.98, 12.6], [1.42, 9.71, 12.6], [5.56, 11.12, 14.03], [2.78, 8.34, 14.03], [1.42, 6.98, 15.47], [4.14, 9.71, 15.47], [2.78, 11.12, 16.82], [5.56, 8.34, 16.82], [1.36, 9.76, 18.16], [4.2, 6.92, 18.16], [2.78, 8.34, 19.6], [5.56, 11.12, 19.6], [4.2, 9.76, 21.04], [1.36, 6.92, 21.04], [0.0, 8.34, 22.37], [2.78, 11.13, 22.4], [4.15, 7.0, 23.72], [1.41, 9.69, 23.73], [5.55, 5.6, 25.14], [2.78, 8.34, 25.22], [1.46, 6.86, 26.68], [4.08, 9.82, 26.69], [5.56, 8.34, 27.83], [2.78, 0.02, 6.81], [1.17, 15.18, 7.0], [4.4, 12.63, 7.0], [2.78, 13.9, 8.41], [5.56, 16.68, 8.47], [4.18, 15.32, 9.91], [1.37, 12.48, 9.91], [5.56, 13.9, 11.25], [2.78, 16.68, 11.25], [4.14, 12.54, 12.6], [1.42, 15.27, 12.6], [5.56, 16.68, 14.03], [2.78, 13.9, 14.03], [1.42, 12.54, 15.47], [4.14, 15.27, 15.47], [2.78, 16.68, 16.82], [5.56, 13.9, 16.82], [1.36, 15.32, 18.16], [4.2, 12.49, 18.16], [2.78, 13.9, 19.6], [5.56, 16.68, 19.6], [4.2, 15.32, 21.04], [1.36, 12.49, 21.04], [5.55, 13.89, 22.39], [2.79, 0.0, 22.4], [4.14, 12.55, 23.76], [1.38, 15.28, 23.74], [5.55, 11.08, 25.15], [2.72, 13.9, 25.17], [1.47, 12.4, 26.62], [4.09, 15.29, 26.63], [5.31, 13.55, 27.61], [2.78, 16.64, 40.96], [5.56, 2.04, 41.19], [5.56, 16.64, 39.61], [1.39, 2.04, 38.79], [4.17, 2.04, 38.8], [2.78, 16.64, 37.96], [5.56, 16.64, 36.42], [2.78, 2.04, 36.42], [2.78, 16.64, 34.85], [4.17, 2.04, 34.06], [1.39, 2.04, 34.06], [5.56, 16.63, 33.22], [2.78, 16.65, 31.7], [0.0, 2.13, 31.73], [5.56, 16.63, 30.28], [1.48, 1.88, 29.49], [4.16, 1.98, 29.39], [2.78, 16.64, 28.19], [2.78, 4.13, 40.96], [5.56, 6.21, 41.19], [5.56, 4.12, 39.61], [1.39, 6.21, 38.79], [4.17, 6.21, 38.8], [2.78, 4.12, 37.96], [5.56, 4.13, 36.42], [2.78, 6.21, 36.42], [2.78, 4.12, 34.85], [4.17, 6.21, 34.06], [1.39, 6.21, 34.06], [0.0, 4.12, 33.37], [2.8, 4.14, 31.68], [0.04, 6.1, 31.71], [0.07, 4.12, 29.95], [1.34, 6.31, 29.28], [4.13, 6.23, 29.37], [2.6, 4.1, 28.57], [2.78, 8.3, 40.96], [5.56, 10.38, 41.19], [5.56, 8.29, 39.61], [1.39, 10.38, 38.79], [4.17, 10.38, 38.8], [2.78, 8.29, 37.96], [5.56, 8.3, 36.42], [2.78, 10.38, 36.42], [2.78, 8.29, 34.85], [4.17, 10.38, 34.06], [1.39, 10.38, 34.06], [5.55, 8.29, 33.21], [2.77, 8.29, 31.65], [5.53, 10.49, 31.71], [5.55, 8.29, 30.35], [1.42, 10.36, 29.37], [4.2, 10.29, 29.32], [2.79, 8.3, 28.32], [2.78, 12.47, 40.96], [5.56, 14.55, 41.19], [5.56, 12.47, 39.61], [1.39, 14.55, 38.79], [4.17, 14.55, 38.8], [2.78, 12.47, 37.96], [5.56, 12.47, 36.42], [2.78, 14.55, 36.42], [2.78, 12.47, 34.85], [4.17, 14.55, 34.06], [1.39, 14.55, 34.06], [5.56, 12.47, 33.37], [2.76, 12.46, 31.67], [5.55, 14.46, 31.73], [5.48, 12.47, 29.94], [1.39, 14.6, 29.39], [4.06, 14.71, 29.5], [2.96, 12.48, 28.56]], "relaxed_positions_A": [[2.78, 5.58, 6.81], [1.17, 4.06, 7.0], [4.4, 1.51, 7.0], [2.78, 2.78, 8.41], [5.56, 5.56, 8.47], [4.18, 4.2, 9.91], [1.37, 1.36, 9.91], [5.56, 2.78, 11.25], [2.78, 5.56, 11.25], [4.14, 1.42, 12.6], [1.42, 4.14, 12.6], [5.56, 5.56, 14.03], [2.78, 2.78, 14.03], [1.42, 1.42, 15.47], [4.14, 4.14, 15.47], [2.78, 5.56, 16.82], [5.56, 2.78, 16.82], [1.36, 4.2, 18.16], [4.2, 1.36, 18.16], [2.78, 2.78, 19.6], [5.56, 5.56, 19.6], [4.2, 4.2, 21.04], [1.36, 1.36, 21.04], [0.01, 2.79, 22.37], [2.78, 5.56, 22.39], [4.18, 1.41, 23.71], [1.42, 4.14, 23.74], [5.56, -0.0, 25.18], [2.83, 2.78, 25.16], [1.46, 1.39, 26.62], [4.08, 4.27, 26.62], [0.22, 3.11, 27.67], [2.78, 11.14, 6.81], [1.17, 9.62, 7.0], [4.4, 7.07, 7.0], [2.78, 8.34, 8.41], [5.56, 11.12, 8.47], [4.18, 9.76, 9.91], [1.37, 6.92, 9.91], [5.56, 8.34, 11.25], [2.78, 11.12, 11.25], [4.14, 6.98, 12.6], [1.42, 9.71, 12.6], [5.56, 11.12, 14.03], [2.78, 8.34, 14.03], [1.42, 6.98, 15.47], [4.14, 9.71, 15.47], [2.78, 11.12, 16.82], [5.56, 8.34, 16.82], [1.36, 9.76, 18.16], [4.2, 6.92, 18.16], [2.78, 8.34, 19.6], [5.56, 11.12, 19.6], [4.2, 9.76, 21.04], [1.36, 6.92, 21.04], [-0.0, 8.34, 22.36], [2.78, 11.12, 22.39], [4.16, 6.98, 23.71], [1.4, 9.7, 23.71], [5.57, 5.6, 25.16], [2.78, 8.34, 25.19], [1.5, 6.86, 26.69], [4.06, 9.81, 26.7], [5.57, 8.33, 27.84], [2.78, 0.02, 6.81], [1.17, 15.18, 7.0], [4.4, 12.63, 7.0], [2.78, 13.9, 8.41], [5.56, 16.68, 8.47], [4.18, 15.32, 9.91], [1.37, 12.48, 9.91], [5.56, 13.9, 11.25], [2.78, 16.68, 11.25], [4.14, 12.54, 12.6], [1.42, 15.27, 12.6], [5.56, 16.68, 14.03], [2.78, 13.9, 14.03], [1.42, 12.54, 15.47], [4.14, 15.27, 15.47], [2.78, 16.68, 16.82], [5.56, 13.9, 16.82], [1.36, 15.32, 18.16], [4.2, 12.49, 18.16], [2.78, 13.9, 19.6], [5.56, 16.68, 19.6], [4.2, 15.32, 21.04], [1.36, 12.49, 21.04], [5.55, 13.89, 22.37], [2.78, 0.0, 22.39], [4.14, 12.53, 23.74], [1.38, 15.28, 23.71], [5.54, 11.07, 25.16], [2.73, 13.89, 25.15], [1.48, 12.4, 26.61], [4.11, 15.26, 26.61], [5.32, 13.52, 27.67], [2.78, 16.65, 41.0], [5.56, 2.05, 41.23], [5.56, 16.65, 39.64], [1.39, 2.05, 38.83], [4.17, 2.05, 38.83], [2.78, 16.65, 38.0], [5.56, 16.65, 36.45], [2.78, 2.05, 36.45], [2.78, 16.65, 34.89], [4.17, 2.05, 34.1], [1.39, 2.05, 34.1], [5.56, 16.65, 33.3], [2.78, 16.65, 31.75], [-0.01, 2.09, 31.76], [5.56, 16.65, 30.23], [1.51, 1.87, 29.53], [4.15, 2.02, 29.42], [2.78, 16.65, 28.17], [2.78, 4.14, 41.0], [5.56, 6.22, 41.23], [5.56, 4.13, 39.64], [1.39, 6.22, 38.83], [4.17, 6.22, 38.83], [2.78, 4.13, 38.0], [5.56, 4.14, 36.45], [2.78, 6.22, 36.45], [2.78, 4.13, 34.89], [4.17, 6.22, 34.1], [1.39, 6.22, 34.1], [0.01, 4.13, 33.37], [2.82, 4.13, 31.71], [0.03, 6.13, 31.72], [0.1, 4.11, 30.02], [1.32, 6.31, 29.27], [4.13, 6.18, 29.36], [2.57, 4.08, 28.57], [2.78, 8.31, 41.0], [5.56, 10.39, 41.23], [5.56, 8.31, 39.64], [1.39, 10.39, 38.83], [4.17, 10.39, 38.83], [2.78, 8.3, 38.0], [5.56, 8.31, 36.45], [2.78, 10.39, 36.45], [2.78, 8.31, 34.89], [4.17, 10.39, 34.1], [1.39, 10.39, 34.1], [5.56, 8.3, 33.25], [2.77, 8.3, 31.69], [5.54, 10.48, 31.72], [5.55, 8.3, 30.34], [1.43, 10.41, 29.35], [4.23, 10.32, 29.29], [2.8, 8.3, 28.43], [2.78, 12.48, 41.0], [5.56, 14.56, 41.23], [5.56, 12.48, 39.64], [1.39, 14.56, 38.83], [4.17, 14.56, 38.83], [2.78, 12.48, 38.0], [5.56, 12.48, 36.45], [2.78, 14.56, 36.45], [2.78, 12.48, 34.89], [4.17, 14.56, 34.1], [1.39, 14.56, 34.1], [5.56, 12.48, 33.37], [2.75, 12.48, 31.71], [5.57, 14.51, 31.76], [5.47, 12.51, 30.01], [1.4, 14.6, 29.41], [4.04, 14.74, 29.54], [2.98, 12.53, 28.56]], "largest_force_eV_per_A": 0.019}, "notes_on_the_results": {"known_limit": "Against measurements of liquid metals on crystals with a gap, this method's works of separation did worse than predicting no change. They are those of ideal, clean faces, and can be many times the measured ones, above all on diamond, SiC and nitrides. Our DFT code often warns that a k-mesh, which is shifted off Γ, lacks the crystal's symmetry. For 107 bulk crystals with that warning, the HSE06 gaps were within 0.1 eV of VASP's. Its effect on the slabs is untested. ", "warnings": ["Cu₂ZnGeSe₄'s bare levels, and so the dipole, are those of its partly filled plane, and may be far from a real surface's. So may the line-up, where the crystals hardly bond.", "The Fermi level has reached r²SCAN's own conduction band, whose carriers hold it back, so the barriers are less sure. The edges are read just behind the relaxed atoms."]}, "run_times": ["structure search with the learned potential PET-MAD and D3 (168 atoms): 432 s on 16 vCPUs (AMD EPYC).", "r²SCAN+rVV10 potentials and edges of a bulk crystal in our DFT code (8 atoms): 9 s on 16 vCPUs (Intel Xeon).", "HSE06 band edges of a bulk crystal in our DFT code (8 atoms): 12 s on 16 vCPUs (AMD EPYC).", "r²SCAN+rVV10 relaxation of a slab in our DFT code, 5 runs (72 to 168 atoms): 151 to 1,434 s each on 16 vCPUs (Intel Xeon).", "r²SCAN+rVV10 single point of a slab in our DFT code, 5 runs (72 to 168 atoms): 104 to 1,965 s each on 16 vCPUs (Intel Xeon)."]}